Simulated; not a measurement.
{"formula": "Ba5Cd2As4O2", "space_group": "C2/m", "property": "band gap", "method": {"name": "HSE06, without phonons or spin–orbit coupling, but for the values that name the coupling", "program": "dft", "known_error": "In our tests on 27 semiconductors to which it gave under 1 eV, HSE06 missed the measured gap by 0.2 eV on average."}, "notes": ["Coordinates of k are in the reciprocal axes of the conventional cell."], "values": {"band_gap_eV": 0.77, "gap_type": "indirect", "valence_top_at": "zone-boundary point k = (1, 0, −0.5)", "conduction_bottom_at": "zone-boundary point k = (1, 0, 0)", "least_direct_gap_eV": 0.82, "least_direct_gap_at": "zone-boundary point k = (1, 0, −0.5)", "band_gap_with_spin_orbit_eV": 0.76}, "structure": {"cell": {"a": 16.83, "b": 4.657, "c": 11.72, "beta": 131.87}, "sites": [["Ba", "2a", 0, 0, 0], ["Ba", "4i", 0.0267, 0, 0.7036], ["Ba", "4i", 0.2827, 0, 0.6463], ["Cd", "4i", 0.2641, 0, 0.1261], ["As", "4i", 0.3583, 0, 0.002], ["As", "4i", 0.4041, 0, 0.4383], ["O", "4i", 0.132, 0, 0.3113]], "relaxed_in": "r²SCAN+rVV10", "starting_structure": "a guess, made by putting other elements into another crystal's structure, and relaxing or resizing it with learned potentials"}, "ground_state": {"method": "r²SCAN+rVV10", "program": "dft", "energy_above_hull_meV_per_atom": 0, "band_gap_eV": 0.45, "magnetic_order": "none"}, "notes_on_the_results": {"notes": ["The gap with spin–orbit coupling is HSE06's, less the 0.01 eV that the coupling takes from the gap in r²SCAN on this structure."]}, "run_times": {"this_property": ["HSE06 single point with band energies (13 atoms, 60 k-points, bands at 2 k-points): 35 s on 16 vCPUs (AMD EPYC).", "r²SCAN single point (13 atoms, 30 k-points): 9 s on 4 vCPUs (AMD EPYC).", "r²SCAN single point (13 atoms, 135 k-points): 12 s on 16 vCPUs (AMD EPYC).", "r²SCAN single point with band energies, 2 runs (13 atoms, 81 k-points): 8 s (bands at 31 k-points) and 16 s (bands at 140 k-points) on 16 vCPUs (AMD EPYC).", "r²SCAN+SOC single point with band energies (13 atoms, 48 k-points, with a search for the band edges over many further k-points): 20 s on 16 vCPUs (AMD EPYC).", "Together these used 25 vCPU-minutes.", "Of these, the runs added for a study of the band edges with spin–orbit coupling (methods run: r²SCAN, r²SCAN+SOC) used 16 vCPU-minutes.", "A calculation may also rest on runs that weren't added for it."]}}